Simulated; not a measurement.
{"material": "P6₃/mmc Ti(0001) on P-4m2 InGaSb₂(100) [zincblende (110)]", "family": "metals on semiconductors and insulators", "design": {"substrate": "InGaSb2", "film": "Ti", "fit": 1}, "method": "One abrupt interface between two stoichiometric slabs in vacuum, at 0 K, with the film strained to the substrate. Indices are on the axes of each space group's standard setting. Each crystal was relaxed beforehand in r²SCAN+rVV10 in VASP. The learned potential PET-MAD ranked its faces and endings, and with D3 chose the arrangement, and but for magnetic metals and some other magnets set the film's thinning and inner displacements and each slab's far face, which DFT holds as they are. r²SCAN+rVV10 in our DFT code (PAW, 480 eV, dipole correction) relaxed up to 6 Å on each side of the interface, and the same atoms of each slab alone, for up to three pairs of endings. The values are those of the pair with the highest work of separation less the cost of its two cuts, which is the potential's less what the bare slabs gain in DFT. Band edges are those of the unstrained bulk crystals in HSE06, plus any spin–orbit shift from r²SCAN in VASP, lined up by the atoms' potentials in each slab's middle, and followed to the interface along any field there.", "check_against_measurements": {"summary": "The barriers were compared with published measurements on 249 pairs, whatever face was measured and with a pair's two barriers related by its measured gap, and were 0.45 eV off for electrons and 0.53 for holes (root mean square), with the largest misses on wide gaps. Their differences between two substrates under one metal beat predicting none, though for electrons only narrowly without the gaps of over 5 eV, but those between two metals on one substrate didn't: they were 0.44 eV off against 0.38, though 70% of those measured at 0.2 eV or more had the right sign. The works were compared with those of 62 pairs, mostly from liquid drops on ceramics or glass and then raised by 28% (the median by which the solid metals' calculated surface energies exceed their liquids' measured surface tensions), and were 0.76 J/m² too high on average, most of all on nitrides, SiC and diamond, and their differences were worse than predicting none (1.04 against 0.54 J/m²). The dipole is unchecked. Where two metals' barriers were calculated to differ by 0.65 eV or more, the measured difference was typically a third of that, so a ranking of metals is the calculation's, and may not hold in real contacts. The 25 electron barriers that were calculated at 0.6 eV or less, with 1.5 eV or more for holes, were 0.5 eV too low on average. About a fifth of the library was added after this comparison: most of its magnets, ordered alloys and semimetals, every crystal of over 24 atoms, and those with Pr, Nd or a noble gas. Eleven electron barriers with those metals, seven of them Cr's, were then 0.77 eV off, or 0.43 without Cr on BN, which was 2.2 eV too low. Three more were stopped unfinished.", "properties": {"electron barrier": {"bar": "missed, with an error in a change of substrate of 0.63 eV, against a bar of 0.40 and 1.31 for predicting no change", "least_change_taken_as_resolved": "0.65 eV"}, "hole barrier": {"bar": "missed, with an error in a change of substrate of 0.80 eV, against a bar of 0.40 and 1.71 for predicting no change", "least_change_taken_as_resolved": "0.8 eV"}}, "failed": {"a barrier's change between two metals on one substrate": "an error of 0.44 eV, against a bar of 0.40 and 0.38 for predicting no change", "work of separation": "an error in a change of 1.04 J/m², against a bar of 0.45 and 0.54 for predicting no change"}}, "known_limit": "Against measurements of liquid metals on crystals with a gap, this method's works of separation did worse than predicting no change. They are those of ideal, clean faces, and can be many times the measured ones, above all on diamond, SiC and nitrides.", "warnings": ["Under this face, InGaSb₂'s ordered cell has planes with unlike shares of In and Ga, where a random alloy's are alike. So its bare levels and the values belong to this ordering and ending, and needn't be the alloy's.", "InGaSb₂ is a small ordered cell, which stands for a crystal whose mixed atoms are usually disordered. Its gap and band edges may differ from a random one's by a few tenths of an eV.", "Nothing tests how far the two crystals would react in time, or whether this interface could be grown. Other faces, endings or oxygen contents can give very different values."], "caution": "Some of these results are doubtful; see the notes after them.", "substrate": {"formula": "InGaSb2", "space_group": "P-4m2", "lattice_lengths_A": [4.445, 4.445, 6.388], "face": "(100)", "cells_in_the_ending": 1, "outer_planes_before_relaxing": "GaSb, InSb at 2.2 Å", "on_the_relaxed_bare_face": "each element's outermost atom lies at a depth of 0.0 Å for Sb, 0.9 Å for Ga and 2.4 Å for In", "hse06_gap_eV": 0.11, "r2scan_rvv10_gap_without_spin_orbit_coupling_eV": 0.06, "spin_orbit_coupling_included": true, "bare_ionisation_energy_eV": 4.59, "bare_electron_affinity_eV": 4.47}, "film": {"formula": "Ti", "space_group": "P6_3/mmc", "lattice_lengths_A": [2.93, 2.93, 4.638], "face": "(0001)", "cells_in_the_ending": 1, "outer_planes_before_relaxing": "Ti, Ti at 2.3 Å", "note": "The lattice lengths are the unstrained crystal's, and the bare levels the strained film's.", "bare_work_function_eV": 4.64}, "fit": "15 cells of Ti(0001) on 4 of InGaSb₂(100), with [11-20] along [010], in 113.6 Å² and 155 atoms; the film is strained by +1.1% and +0.7% in the plane and −0.5% along its normal", "values": {"electron_barrier_eV": -0.12, "hole_barrier_eV": 0.23, "work_of_separation_J_per_m2": 2.47, "shortest_distance_across_A": 2.6, "interface_dipole_eV": 0.28}, "standard_errors": {"electron_barrier_eV": 0.2, "hole_barrier_eV": 0.2, "interface_dipole_eV": 0.2}, "definitions": {"electron_barrier_eV": "The substrate's conduction edge less the Fermi level.", "hole_barrier_eV": "The Fermi level less the substrate's valence edge.", "work_of_separation_J_per_m2": "The energy to part the interface into two relaxed slabs, with the film still strained.", "shortest_distance_across_A": "The shortest distance between an atom of the substrate and one of the film.", "interface_dipole_eV": "How far joining raises the film's levels against the substrate's, from where a common vacuum level puts them.", "standard_errors": "Rough allowances for tied endings, a field in a slab, charge in r²SCAN's bands or a semimetal's gap on the k-mesh. They aren't statistical, and leave out the method's own error."}, "search": ["the learned potential PET-MAD, with D3's dispersion, relaxed 32 placings of 2 pairs of endings, and has a work of separation of 2.47 J/m² for this one", "InGaSb₂ ends, before relaxing and in one cell of its face, in GaSb, InSb at 2.2 Å", "Ti ends, before relaxing and in one cell of its face, in Ti, Ti at 2.3 Å", "InGaSb₂'s indices are on its ordered cell's axes, and its (100) is the (110) face of its parent zincblende"], "other_endings": ["in the same DFT with InGaSb₂ ending in InSb, GaSb at 2.2 Å, which ranks 0.11 J/m² behind: electron barrier −0.22 eV, hole barrier 0.33 eV, dipole +0.53 eV and work of separation 2.36 J/m², with a bare ionisation energy of 4.44 eV for InGaSb₂ and Ti–Sb nearest across (its joined cell's furthest atom, of Sb, moved 1.11 Å; less sure, for charge in r²SCAN's own bands and a negative barrier)"], "bonding": "shortest distance across 2.60 Å (Ti–Ga, the film's atom first); contacts within 1.17 times their covalent radii and 0.7 Å of both atoms' shortest: Ti–Ga 11.4 per nm² at 2.60–3.27 Å, Ti–Sb 12.3 per nm² at 2.66–3.34 Å", "structure": {"cell_A": [[-8.889, 0.0, 0.0], [-4.445, -12.776, 0.0], [0.0, 0.0, 44.8]], "symbols": "In Sb Ga Sb In Sb Ga Sb In Sb Ga Sb In Sb Ga Sb In Sb Ga Sb In Sb Ga Sb In Sb Ga Sb In Sb Ga Sb In Sb Ga Sb In Sb Ga Sb In Sb Ga Sb In Sb Ga Sb In Sb Ga Sb In Sb Ga Sb In Sb Ga Sb In Sb Ga Sb In Sb Ga Sb In Sb Ga Sb In Sb Ga Sb In Sb Ga Sb Ti Ti Ti Ti Ti Ti Ti Ti Ti Ti Ti Ti Ti Ti Ti Ti Ti Ti Ti Ti Ti Ti Ti Ti Ti Ti Ti Ti Ti Ti Ti Ti Ti Ti Ti Ti Ti Ti Ti Ti Ti Ti Ti Ti Ti Ti Ti Ti Ti Ti Ti Ti Ti Ti Ti Ti Ti Ti Ti Ti Ti Ti Ti Ti Ti Ti Ti Ti Ti Ti Ti Ti Ti Ti Ti", "substrate_atoms": 80, "positions_from_the_learned_potential_A": [[-8.9, -6.84, 7.41], [-6.67, -1.93, 6.66], [-6.66, -3.14, 9.04], [-8.89, -4.64, 9.1], [-8.89, -6.39, 11.32], [-6.67, -1.71, 11.32], [-6.67, -3.19, 13.54], [-8.89, -4.68, 13.54], [-8.89, -6.39, 15.76], [-6.67, -1.71, 15.76], [-6.67, -3.19, 17.99], [-8.89, -4.68, 17.99], [-8.89, -6.39, 20.21], [-6.67, -1.71, 20.21], [-6.64, -3.25, 22.4], [-8.87, -4.74, 22.47], [-8.94, -6.46, 24.71], [-6.76, -1.69, 24.54], [-6.95, -2.77, 26.94], [-9.35, -4.71, 26.94], [-4.45, -6.84, 7.41], [-2.23, -1.93, 6.66], [-2.22, -3.14, 9.04], [-4.44, -4.64, 9.1], [-4.44, -6.39, 11.32], [-2.22, -1.71, 11.32], [-2.22, -3.19, 13.54], [-4.44, -4.68, 13.54], [-4.44, -6.39, 15.76], [-2.22, -1.71, 15.76], [-2.22, -3.19, 17.99], [-4.44, -4.68, 17.99], [-4.44, -6.39, 20.21], [-2.22, -1.71, 20.21], [-2.23, -3.35, 22.32], [-4.45, -4.78, 22.5], [-4.4, -6.32, 24.9], [-2.24, -1.75, 24.42], [-1.82, -1.88, 27.02], [-4.62, -4.28, 26.94], [-4.45, -0.45, 7.41], [-6.67, -8.32, 6.66], [-6.66, -9.53, 9.04], [-8.89, -11.02, 9.1], [-4.44, 0.0, 11.32], [-6.67, -8.1, 11.32], [-6.67, -9.58, 13.54], [-8.89, -11.07, 13.54], [-4.44, 0.0, 15.76], [-6.67, -8.1, 15.76], [-6.67, -9.58, 17.99], [-8.89, -11.07, 17.99], [-4.44, 0.0, 20.21], [-6.67, -8.1, 20.21], [-6.69, -9.53, 22.44], [-8.9, -11.03, 22.43], [-4.46, -0.08, 24.53], [-6.61, -8.08, 24.71], [-6.34, -9.28, 27.04], [-8.72, -11.31, 26.9], [-8.9, -0.45, 7.41], [-11.12, -8.32, 6.66], [-11.11, -9.53, 9.04], [-4.44, -11.02, 9.1], [0.0, 0.0, 11.32], [-11.11, -8.1, 11.32], [-11.11, -9.58, 13.54], [-4.44, -11.07, 13.54], [0.0, 0.0, 15.76], [-11.11, -8.1, 15.76], [-11.11, -9.58, 17.99], [-4.44, -11.07, 17.99], [0.0, 0.0, 20.21], [-11.11, -8.1, 20.21], [-11.08, -9.51, 22.45], [-4.44, -10.92, 22.33], [-0.09, -0.02, 24.3], [-11.15, -8.2, 24.81], [-10.86, -9.57, 27.08], [-4.9, -12.19, 27.03], [-10.07, -5.79, 38.14], [-2.66, -4.95, 35.98], [-10.06, -5.79, 33.64], [-2.72, -4.99, 31.33], [-9.94, -5.92, 29.31], [-2.66, -3.24, 38.14], [-4.14, -2.4, 35.98], [-2.65, -3.24, 33.64], [-4.0, -2.36, 31.26], [-2.61, -3.44, 28.97], [-4.14, -0.68, 38.14], [-10.07, -12.62, 35.98], [-4.13, -0.68, 33.64], [-10.05, -12.77, 31.24], [-4.08, -0.7, 28.96], [-10.07, -10.9, 38.14], [-11.55, -10.06, 35.98], [-10.06, -10.9, 33.64], [-11.6, -10.05, 31.41], [-10.08, -10.84, 29.26], [-11.55, -8.35, 38.14], [-4.14, -7.51, 35.98], [-11.54, -8.35, 33.64], [-4.07, -7.49, 31.41], [-11.48, -8.32, 29.24], [-7.1, -5.79, 38.14], [-8.59, -4.95, 35.98], [-7.1, -5.79, 33.64], [-8.43, -4.84, 31.28], [-7.07, -5.63, 28.81], [-8.59, -3.24, 38.14], [-1.18, -2.4, 35.98], [-8.58, -3.24, 33.64], [-1.22, -2.54, 31.37], [-8.55, -3.11, 29.04], [-1.18, -0.68, 38.14], [-7.1, -12.62, 35.98], [-1.17, -0.68, 33.64], [-7.23, -12.56, 31.33], [-1.23, -0.79, 29.31], [-7.1, -10.9, 38.14], [-8.59, -10.06, 35.98], [-7.1, -10.9, 33.64], [-8.43, -9.99, 31.26], [-6.9, -10.96, 28.99], [-8.59, -8.35, 38.14], [-10.07, -7.51, 35.98], [-8.58, -8.35, 33.64], [-9.99, -7.66, 31.36], [-8.53, -8.43, 28.87], [-4.14, -5.79, 38.14], [-5.62, -4.95, 35.98], [-4.13, -5.79, 33.64], [-5.62, -5.05, 31.28], [-4.15, -5.89, 29.13], [-5.62, -3.24, 38.14], [-7.1, -2.4, 35.98], [-5.62, -3.24, 33.64], [-7.23, -2.25, 31.32], [-5.69, -3.15, 29.26], [-7.1, -0.68, 38.14], [-13.03, -12.62, 35.98], [-7.1, -0.68, 33.64], [-12.94, -12.52, 31.26], [-7.15, -0.59, 28.88], [-4.14, -10.9, 38.14], [-5.62, -10.06, 35.98], [-4.13, -10.9, 33.64], [-5.62, -10.15, 31.35], [-4.04, -10.6, 29.0], [-5.62, -8.35, 38.14], [-7.1, -7.51, 35.98], [-5.62, -8.35, 33.64], [-7.25, -7.35, 31.23], [-5.7, -8.29, 29.36]], "relaxed_positions_A": [[-8.9, -6.84, 7.41], [-6.67, -1.93, 6.66], [-6.66, -3.14, 9.04], [-8.89, -4.64, 9.1], [-8.89, -6.39, 11.32], [-6.67, -1.71, 11.32], [-6.67, -3.19, 13.54], [-8.89, -4.68, 13.54], [-8.89, -6.39, 15.76], [-6.67, -1.71, 15.76], [-6.67, -3.19, 17.99], [-8.89, -4.68, 17.99], [-8.89, -6.39, 20.21], [-6.67, -1.71, 20.21], [-6.63, -3.28, 22.39], [-8.88, -4.75, 22.47], [-8.97, -6.46, 24.72], [-6.74, -1.69, 24.52], [-6.78, -2.69, 26.96], [-9.22, -4.73, 26.96], [-4.45, -6.84, 7.41], [-2.23, -1.93, 6.66], [-2.22, -3.14, 9.04], [-4.44, -4.64, 9.1], [-4.44, -6.39, 11.32], [-2.22, -1.71, 11.32], [-2.22, -3.19, 13.54], [-4.44, -4.68, 13.54], [-4.44, -6.39, 15.76], [-2.22, -1.71, 15.76], [-2.22, -3.19, 17.99], [-4.44, -4.68, 17.99], [-4.44, -6.39, 20.21], [-2.22, -1.71, 20.21], [-2.27, -3.36, 22.32], [-4.46, -4.84, 22.55], [-4.43, -6.3, 25.06], [-2.24, -1.74, 24.4], [-1.69, -1.96, 26.97], [-4.4, -4.1, 26.92], [-4.45, -0.45, 7.41], [-6.67, -8.32, 6.66], [-6.66, -9.53, 9.04], [-8.89, -11.02, 9.1], [-4.44, 0.0, 11.32], [-6.67, -8.1, 11.32], [-6.67, -9.58, 13.54], [-8.89, -11.07, 13.54], [-4.44, 0.0, 15.76], [-6.67, -8.1, 15.76], [-6.67, -9.58, 17.99], [-8.89, -11.07, 17.99], [-4.44, 0.0, 20.21], [-6.67, -8.1, 20.21], [-6.7, -9.5, 22.46], [-8.9, -11.02, 22.43], [-4.46, -0.06, 24.55], [-6.63, -8.05, 24.72], [-6.46, -9.33, 27.02], [-8.73, -11.29, 26.92], [-8.9, -0.45, 7.41], [-11.12, -8.32, 6.66], [-11.11, -9.53, 9.04], [-4.44, -11.02, 9.1], [0.0, 0.0, 11.32], [-11.11, -8.1, 11.32], [-11.11, -9.58, 13.54], [-4.44, -11.07, 13.54], [0.0, 0.0, 15.76], [-11.11, -8.1, 15.76], [-11.11, -9.58, 17.99], [-4.44, -11.07, 17.99], [0.0, 0.0, 20.21], [-11.11, -8.1, 20.21], [-11.09, -9.49, 22.47], [-4.44, -10.91, 22.33], [-0.08, -0.03, 24.29], [-11.18, -8.18, 24.82], [-10.92, -9.55, 27.1], [-4.87, -12.12, 27.01], [-10.04, -5.77, 38.14], [-2.63, -4.92, 35.98], [-10.03, -5.77, 33.64], [-2.68, -4.95, 31.34], [-9.97, -5.92, 29.3], [-2.63, -3.21, 38.14], [-4.11, -2.37, 35.98], [-2.62, -3.21, 33.64], [-3.98, -2.32, 31.29], [-2.55, -3.36, 29.05], [-4.11, -0.66, 38.14], [-10.04, -12.59, 35.98], [-4.1, -0.65, 33.64], [-10.02, -12.69, 31.26], [-4.07, -0.7, 28.97], [-10.04, -10.88, 38.14], [-11.52, -10.03, 35.98], [-10.03, -10.88, 33.64], [-11.57, -10.03, 31.45], [-10.08, -10.76, 29.29], [-11.52, -8.32, 38.14], [-4.11, -7.48, 35.98], [-11.51, -8.32, 33.64], [-4.09, -7.44, 31.42], [-11.52, -8.28, 29.31], [-7.07, -5.77, 38.14], [-8.55, -4.92, 35.98], [-7.07, -5.77, 33.64], [-8.44, -4.82, 31.27], [-7.07, -5.68, 28.92], [-8.55, -3.21, 38.14], [-1.15, -2.37, 35.98], [-8.55, -3.21, 33.64], [-1.17, -2.48, 31.39], [-8.5, -3.07, 29.06], [-1.15, -0.66, 38.14], [-7.07, -12.59, 35.98], [-1.14, -0.65, 33.64], [-7.16, -12.55, 31.34], [-1.21, -0.79, 29.24], [-7.07, -10.88, 38.14], [-8.55, -10.03, 35.98], [-7.07, -10.88, 33.64], [-8.39, -9.95, 31.27], [-6.9, -10.94, 29.05], [-8.55, -8.32, 38.14], [-10.04, -7.48, 35.98], [-8.55, -8.32, 33.64], [-9.95, -7.61, 31.39], [-8.52, -8.34, 28.95], [-4.11, -5.77, 38.14], [-5.59, -4.92, 35.98], [-4.1, -5.77, 33.64], [-5.61, -4.97, 31.29], [-4.12, -5.87, 29.13], [-5.59, -3.21, 38.14], [-7.07, -2.37, 35.98], [-5.58, -3.21, 33.64], [-7.15, -2.24, 31.35], [-5.64, -3.12, 29.27], [-7.07, -0.66, 38.14], [-13.0, -12.59, 35.98], [-7.07, -0.65, 33.64], [-12.93, -12.53, 31.23], [-7.08, -0.59, 28.94], [-4.11, -10.88, 38.14], [-5.59, -10.03, 35.98], [-4.1, -10.88, 33.64], [-5.56, -10.11, 31.37], [-4.0, -10.67, 29.07], [-5.59, -8.32, 38.14], [-7.07, -7.48, 35.98], [-5.58, -8.32, 33.64], [-7.18, -7.35, 31.28], [-5.61, -8.29, 29.32]], "largest_force_eV_per_A": 0.025}, "notes_on_the_results": {"warnings": ["r²SCAN inverts InGaSb₂'s bands, at least with spin–orbit coupling, so its shifts are those of its p and s levels at Γ, which were told apart once beforehand. Its edges are less sure for that.", "The Fermi level has reached r²SCAN's own conduction band, whose carriers hold it back, so the barriers are less sure. The edges are read just behind the relaxed atoms.", "A negative barrier's size isn't reliable, since the edges were corrected after the charge had settled, and the k-mesh misses the band's extremum. It means that there is little or no barrier, and that the other is about the gap.", "The joined cell has rearranged, moving an atom of Ga in InGaSb₂ by 1.3 Å, and another search could end elsewhere."]}, "run_times": ["structure search with the learned potential PET-MAD and D3 (155 atoms): 377 s on 16 vCPUs (AMD EPYC).", "r²SCAN+rVV10 potentials and edges of a bulk crystal in our DFT code (4 atoms): 4 s on 16 vCPUs (AMD EPYC).", "HSE06 band edges of a bulk crystal in our DFT code (4 atoms): 6 s on 16 vCPUs (AMD EPYC).", "r²SCAN+rVV10 relaxation of a slab in our DFT code, 5 runs (75 to 155 atoms): 109 to 951 s each on 16 vCPUs (AMD EPYC, Intel Xeon).", "r²SCAN+rVV10 single point of a slab in our DFT code, 2 runs (155 atoms): 391 to 539 s each on 60 vCPUs (Intel Xeon).", "r²SCAN+rVV10 single point of a slab in our DFT code, 3 runs (75 to 80 atoms): 129 to 134 s each on 16 vCPUs (AMD EPYC)."]}